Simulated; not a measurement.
{"series": "added HF, on GaN(0001), with NH₂ on three in four of the top Ga atoms and NH₃ on the rest", "what_changes": "the coverage", "about": "These values are gathered from the members' own records, and the series may have further members that aren't given here. A pair of members is compared in the methods that have both. The methods disagree on it if two put it in opposite orders, each by more than any stated margin, and it's otherwise too close to tell if one is within that margin. Signs are counted likewise. A percentage is null where the mean size is within the margin. Agreement between methods doesn't show that they're right.", "quantities": [{"quantity": "the mean energy of HF(g) → HF(surface, split or whole), in eV", "methods_and_checks": ["r²SCAN+rVV10, on the lowest structures that a search on learned potentials and DFT's relaxations found. A mean or a change counts from the starting surface. RPBE, rev-vdW-DF2 and HSE06 are single points on the r²SCAN+rVV10 structures and lattice, and of those only rev-vdW-DF2 has dispersion. The cell keeps the untreated lattice, so a modified layer can be strained. Energies have no zero-point, thermal or spin–orbit terms, and none is a barrier. These values haven't been checked against measurements."], "members": [{"member": "1.0 per nm², or 1/12 for each (1×1) cell of the unreconstructed face", "note": "The added atoms lie on the surface, and break none of its back bonds. Still whole: 0 of the 1 HF. Formed, and still on the surface: 1 NH₃.", "r²SCAN+rVV10": -1.64, "RPBE": -1.55, "rev-vdW-DF2": -1.55, "HSE06": -1.51}, {"member": "1.9 per nm², or 1/6 for each (1×1) cell of the unreconstructed face", "note": "The added atoms lie on the surface, and break none of its back bonds. Still whole: 0 of the 2 HF. Formed, and still on the surface: 2 NH₃.", "r²SCAN+rVV10": -1.56, "RPBE": -1.47, "rev-vdW-DF2": -1.47, "HSE06": -1.45}, {"member": "3.8 per nm², or 1/3 for each (1×1) cell of the unreconstructed face", "note": "The added atoms lie on the surface, and break none of its back bonds. Still whole: 0 of the 4 HF. Formed, and still on the surface: 4 NH₃.", "r²SCAN+rVV10": -1.5, "RPBE": -1.41, "rev-vdW-DF2": -1.41, "HSE06": -1.39}, {"member": "5.7 per nm², or 1/2 for each (1×1) cell of the unreconstructed face", "note": "The added atoms lie on the surface, and break none of its back bonds. Still whole: 0 of the 6 HF. Formed, and still on the surface: 4 NH₃ and 1 NH₄⁺.", "r²SCAN+rVV10": -1.43, "RPBE": -1.25, "rev-vdW-DF2": -1.34, "HSE06": -1.29}, {"member": "7.6 per nm², or 2/3 for each (1×1) cell of the unreconstructed face", "note": "Back bonds broken in the cell: 3. Added atoms that lie beneath a neighbour, other than H on N, O or a halogen: 0. Atoms other than H, N, O, S and halogens that lie over 1.2 Å from the starting places that they best match: 1 Ga (up to 4.7 Å; 1 lifted by over 1.5 Å, and at most 2.8). Still whole: 0 of the 8 HF. New bonds to the starting surface's terminal groups aren't counted, though those can take part. A structure with no broken back bond, and no added atom beneath a neighbour, is within 0.01 eV for each added atom, which is too near to rank. Formed, and still on the surface: 4 NH₃ and 1 NH₄⁺.", "r²SCAN+rVV10": -1.4, "RPBE": -1.24, "rev-vdW-DF2": -1.3, "HSE06": -1.28}], "agreement": {"margin": 0.03, "all methods": {"on_each_member's_sign": {"agree": 5, "disagree": 0}, "on_each_pair's_order": {"agree": 9, "disagree": 0, "too_close_to_tell": 1}}, "RPBE against r²SCAN+rVV10": {"on_each_member's_sign": {"agree": 5, "disagree": 0}, "on_each_pair's_order": {"agree": 9, "disagree": 0, "too_close_to_tell": 1}, "mean_difference": 0.122, "mean_absolute_difference_as_percent_of_the_mean_size": 8.1, "mean_absolute_difference_in_changes_between_members_as_percent_of_their_mean_size": 41.0}, "rev-vdW-DF2 against r²SCAN+rVV10": {"on_each_member's_sign": {"agree": 5, "disagree": 0}, "on_each_pair's_order": {"agree": 9, "disagree": 0, "too_close_to_tell": 1}, "mean_difference": 0.092, "mean_absolute_difference_as_percent_of_the_mean_size": 6.1, "mean_absolute_difference_in_changes_between_members_as_percent_of_their_mean_size": 3.3}, "HSE06 against r²SCAN+rVV10": {"on_each_member's_sign": {"agree": 5, "disagree": 0}, "on_each_pair's_order": {"agree": 9, "disagree": 0, "too_close_to_tell": 1}, "mean_difference": 0.122, "mean_absolute_difference_as_percent_of_the_mean_size": 8.1, "mean_absolute_difference_in_changes_between_members_as_percent_of_their_mean_size": 13.1}}}, {"quantity": "the rise of the vacuum level over the slab's inside, in eV", "methods_and_checks": [{"for": ["1.0 per nm², or 1/12 for each (1×1) cell of the unreconstructed face", "1.9 per nm², or 1/6 for each (1×1) cell of the unreconstructed face", "3.8 per nm², or 1/3 for each (1×1) cell of the unreconstructed face", "5.7 per nm², or 1/2 for each (1×1) cell of the unreconstructed face"], "about": "r²SCAN+rVV10, on the lowest structures that a search on learned potentials and DFT's relaxations found. A mean or a change counts from the starting surface. RPBE, rev-vdW-DF2 and HSE06 are single points on the r²SCAN+rVV10 structures and lattice, and of those only rev-vdW-DF2 has dispersion. The cell keeps the untreated lattice, so a modified layer can be strained. Energies have no zero-point, thermal or spin–orbit terms, and none is a barrier. These values haven't been checked against measurements."}, {"for": ["7.6 per nm², or 2/3 for each (1×1) cell of the unreconstructed face"], "about": "r²SCAN+rVV10, on the lowest structures that a search on learned potentials and DFT's relaxations found. A mean or a change counts from the starting surface. RPBE, rev-vdW-DF2 and HSE06 are single points on the r²SCAN+rVV10 structures and lattice, and of those only rev-vdW-DF2 has dispersion. The cell keeps the untreated lattice, so a modified layer can be strained. Energies have no zero-point, thermal or spin–orbit terms, and none is a barrier. These values haven't been checked against measurements. A rebuilt layer's shift of levels depends on the structure that its search ended in, which all the methods share. In 76 such layers a second search moved it by a mean 22% (0.24 eV) in r²SCAN+rVV10, and by up to 2 eV, with a change of sign. It moved 78 plain overlayers' shifts by a mean 4%, and seven of those by 0.05 to 0.5 eV."}], "members": [{"member": "1.0 per nm², or 1/12 for each (1×1) cell of the unreconstructed face", "r²SCAN+rVV10": -0.13, "RPBE": -0.13, "rev-vdW-DF2": -0.14, "HSE06": -0.12}, {"member": "1.9 per nm², or 1/6 for each (1×1) cell of the unreconstructed face", "r²SCAN+rVV10": 0.11, "RPBE": 0.11, "rev-vdW-DF2": 0.1, "HSE06": 0.14}, {"member": "3.8 per nm², or 1/3 for each (1×1) cell of the unreconstructed face", "r²SCAN+rVV10": 0.11, "RPBE": 0.11, "rev-vdW-DF2": 0.08, "HSE06": 0.16}, {"member": "5.7 per nm², or 1/2 for each (1×1) cell of the unreconstructed face", "r²SCAN+rVV10": 0.36, "RPBE": 0.32, "rev-vdW-DF2": 0.32, "HSE06": 0.43}, {"member": "7.6 per nm², or 2/3 for each (1×1) cell of the unreconstructed face", "r²SCAN+rVV10": 0.66, "RPBE": 0.61, "rev-vdW-DF2": 0.62, "HSE06": 0.72}], "agreement": {"margin": 0.03, "all methods": {"on_each_member's_sign": {"agree": 5, "disagree": 0}, "on_each_pair's_order": {"agree": 9, "disagree": 0, "too_close_to_tell": 1}}, "RPBE against r²SCAN+rVV10": {"on_each_member's_sign": {"agree": 5, "disagree": 0}, "on_each_pair's_order": {"agree": 9, "disagree": 0, "too_close_to_tell": 1}, "mean_difference": -0.018, "mean_absolute_difference_as_percent_of_the_mean_size": 6.6, "mean_absolute_difference_in_changes_between_members_as_percent_of_their_mean_size": 7.7}, "rev-vdW-DF2 against r²SCAN+rVV10": {"on_each_member's_sign": {"agree": 5, "disagree": 0}, "on_each_pair's_order": {"agree": 9, "disagree": 0, "too_close_to_tell": 1}, "mean_difference": -0.026, "mean_absolute_difference_as_percent_of_the_mean_size": 9.5, "mean_absolute_difference_in_changes_between_members_as_percent_of_their_mean_size": 4.9}, "HSE06 against r²SCAN+rVV10": {"on_each_member's_sign": {"agree": 5, "disagree": 0}, "on_each_pair's_order": {"agree": 9, "disagree": 0, "too_close_to_tell": 1}, "mean_difference": 0.044, "mean_absolute_difference_as_percent_of_the_mean_size": 16.1, "mean_absolute_difference_in_changes_between_members_as_percent_of_their_mean_size": 8.2}}}, {"quantity": "the energy to take off NH₃(g), in eV", "methods_and_checks": ["r²SCAN+rVV10. Each value is one local removal from the lowest structure that a search found, with ligands from within 5 Å. What stays behind was only relaxed, so a value is an upper bound, and can jump by several eV between members with the atom that was within reach and how well its hole heals. All the methods share those structures, so their agreement doesn't make such a jump a trend in etching. None has been checked against a measurement. RPBE, rev-vdW-DF2 and HSE06 are single points on the r²SCAN+rVV10 structures and lattice, and of those only rev-vdW-DF2 has dispersion. The cell keeps the untreated lattice, so a modified layer can be strained. Energies have no zero-point, thermal or spin–orbit terms, and none is a barrier."], "members": [{"member": "1.0 per nm², or 1/12 for each (1×1) cell of the unreconstructed face", "note": "Bonds cut: none. It had 3 of its 3 ligands already.", "r²SCAN+rVV10": 0.35, "RPBE": 0.01, "rev-vdW-DF2": 0.3, "HSE06": 0.17}, {"member": "1.9 per nm², or 1/6 for each (1×1) cell of the unreconstructed face", "note": "Bonds cut: none. It had 3 of its 3 ligands already.", "r²SCAN+rVV10": 0.35, "RPBE": 0.03, "rev-vdW-DF2": 0.3, "HSE06": 0.17}, {"member": "3.8 per nm², or 1/3 for each (1×1) cell of the unreconstructed face", "note": "Bonds cut: none. It had 3 of its 3 ligands already.", "r²SCAN+rVV10": 0.42, "RPBE": 0.03, "rev-vdW-DF2": 0.36, "HSE06": 0.21}, {"member": "5.7 per nm², or 1/2 for each (1×1) cell of the unreconstructed face", "note": "Bonds cut: none. It had 3 of its 3 ligands already.", "r²SCAN+rVV10": 0.42, "RPBE": 0.08, "rev-vdW-DF2": 0.37, "HSE06": 0.22}, {"member": "7.6 per nm², or 2/3 for each (1×1) cell of the unreconstructed face", "note": "Bonds cut: none. It had 3 of its 3 ligands already.", "r²SCAN+rVV10": 0.49, "RPBE": 0.03, "rev-vdW-DF2": 0.4, "HSE06": 0.28}], "agreement": {"margin": 0.03, "all methods": {"on_each_member's_sign": {"agree": 1, "disagree": 0, "too_close_to_tell": 4}, "on_each_pair's_order": {"agree": 2, "disagree": 1, "too_close_to_tell": 7}}, "RPBE against r²SCAN+rVV10": {"on_each_member's_sign": {"agree": 1, "disagree": 0, "too_close_to_tell": 4}, "on_each_pair's_order": {"agree": 2, "disagree": 1, "too_close_to_tell": 7}, "mean_difference": -0.37, "mean_absolute_difference_as_percent_of_the_mean_size": 91.1, "mean_absolute_difference_in_changes_between_members_as_percent_of_their_mean_size": 94.3}, "rev-vdW-DF2 against r²SCAN+rVV10": {"on_each_member's_sign": {"agree": 5, "disagree": 0}, "on_each_pair's_order": {"agree": 7, "disagree": 0, "too_close_to_tell": 3}, "mean_difference": -0.06, "mean_absolute_difference_as_percent_of_the_mean_size": 14.8, "mean_absolute_difference_in_changes_between_members_as_percent_of_their_mean_size": 25.7}, "HSE06 against r²SCAN+rVV10": {"on_each_member's_sign": {"agree": 5, "disagree": 0}, "on_each_pair's_order": {"agree": 8, "disagree": 0, "too_close_to_tell": 2}, "mean_difference": -0.196, "mean_absolute_difference_as_percent_of_the_mean_size": 48.3, "mean_absolute_difference_in_changes_between_members_as_percent_of_their_mean_size": 25.7}}}, {"quantity": "the mean energy of HF(g) → HF(surface, split or whole), with the RPA, in eV", "methods_and_checks": ["r²SCAN+rVV10, as for the other mean energy. The RPA is exact exchange and the random-phase approximation's correlation on PBEsol's orbitals, in the DFT code, as single points without spin on the r²SCAN+rVV10 structures, and rSE adds renormalised single excitations. The slabs have one shifted k-point, or 2×2 where that needed a large correction, and 10 Å or more of vacuum, and the response a cutoff of 200 eV, with the DFT code's own corrections for the mesh and that cutoff. A 2×2 mesh moved three such energies by at most 2%, and six with large corrections by 1 to 22% (about 0.02 eV at most). 400 eV moved three on Si(100) by about 1%. These values haven't been checked against measurements."], "members": [{"member": "1.0 per nm², or 1/12 for each (1×1) cell of the unreconstructed face", "r²SCAN+rVV10": -1.64, "RPA": -1.52, "RPA+rSE": -1.64}, {"member": "1.9 per nm², or 1/6 for each (1×1) cell of the unreconstructed face", "r²SCAN+rVV10": -1.56, "RPA": -1.44, "RPA+rSE": -1.57}, {"member": "3.8 per nm², or 1/3 for each (1×1) cell of the unreconstructed face", "r²SCAN+rVV10": -1.5, "RPA": -1.38, "RPA+rSE": -1.51}, {"member": "5.7 per nm², or 1/2 for each (1×1) cell of the unreconstructed face", "r²SCAN+rVV10": -1.43, "RPA": -1.27, "RPA+rSE": -1.44}, {"member": "7.6 per nm², or 2/3 for each (1×1) cell of the unreconstructed face", "r²SCAN+rVV10": -1.4, "RPA": -1.26, "RPA+rSE": -1.41}], "agreement": {"margin": 0.03, "all methods": {"on_each_member's_sign": {"agree": 5, "disagree": 0}, "on_each_pair's_order": {"agree": 9, "disagree": 0, "too_close_to_tell": 1}}, "RPA against r²SCAN+rVV10": {"on_each_member's_sign": {"agree": 5, "disagree": 0}, "on_each_pair's_order": {"agree": 9, "disagree": 0, "too_close_to_tell": 1}, "mean_difference": 0.132, "mean_absolute_difference_as_percent_of_the_mean_size": 8.8, "mean_absolute_difference_in_changes_between_members_as_percent_of_their_mean_size": 16.4}, "RPA+rSE against r²SCAN+rVV10": {"on_each_member's_sign": {"agree": 5, "disagree": 0}, "on_each_pair's_order": {"agree": 9, "disagree": 0, "too_close_to_tell": 1}, "mean_difference": -0.008, "mean_absolute_difference_as_percent_of_the_mean_size": 0.5, "mean_absolute_difference_in_changes_between_members_as_percent_of_their_mean_size": 3.3}}}, {"quantity": "the energy to take off GaF₃(g), in eV", "methods_and_checks": ["r²SCAN+rVV10. Each value is one local removal from the lowest structure that a search found, with ligands from within 5 Å. What stays behind was only relaxed, so a value is an upper bound, and can jump by several eV between members with the atom that was within reach and how well its hole heals. All the methods share those structures, so their agreement doesn't make such a jump a trend in etching. None has been checked against a measurement. RPBE, rev-vdW-DF2 and HSE06 are single points on the r²SCAN+rVV10 structures and lattice, and of those only rev-vdW-DF2 has dispersion. The cell keeps the untreated lattice, so a modified layer can be strained. Energies have no zero-point, thermal or spin–orbit terms, and none is a barrier."], "members": [{"member": "3.8 per nm², or 1/3 for each (1×1) cell of the unreconstructed face", "note": "Bonds cut: 4 Ga–N and 3 Ga–F. It had none of its 3 ligands, and took 3 from other atoms. With the rest in its lowest known form it would be 7.50 eV in r²SCAN+rVV10.", "r²SCAN+rVV10": 7.72, "RPBE": 6.65, "rev-vdW-DF2": 7.25, "HSE06": 7.26}, {"member": "5.7 per nm², or 1/2 for each (1×1) cell of the unreconstructed face", "note": "Bonds cut: 3 Ga–N and 2 Ga–F. It had 1 of its 3 ligands, and took 2 from other atoms.", "r²SCAN+rVV10": 5.3, "RPBE": 4.65, "rev-vdW-DF2": 5.02, "HSE06": 4.92}, {"member": "7.6 per nm², or 2/3 for each (1×1) cell of the unreconstructed face", "note": "Bonds cut: 3 Ga–N and 1 Ga–F. It had 2 of its 3 ligands, and took 1 from other atoms.", "r²SCAN+rVV10": 5.81, "RPBE": 4.11, "rev-vdW-DF2": 5.24, "HSE06": 5.12}], "agreement": {"margin": 0.03, "all methods": {"on_each_member's_sign": {"agree": 3, "disagree": 0}, "on_each_pair's_order": {"agree": 2, "disagree": 1}}, "RPBE against r²SCAN+rVV10": {"on_each_member's_sign": {"agree": 3, "disagree": 0}, "on_each_pair's_order": {"agree": 2, "disagree": 1}, "mean_difference": -1.14, "mean_absolute_difference_as_percent_of_the_mean_size": 18.2, "mean_absolute_difference_in_changes_between_members_as_percent_of_their_mean_size": 43.4}, "rev-vdW-DF2 against r²SCAN+rVV10": {"on_each_member's_sign": {"agree": 3, "disagree": 0}, "on_each_pair's_order": {"agree": 3, "disagree": 0}, "mean_difference": -0.44, "mean_absolute_difference_as_percent_of_the_mean_size": 7.0, "mean_absolute_difference_in_changes_between_members_as_percent_of_their_mean_size": 12.0}, "HSE06 against r²SCAN+rVV10": {"on_each_member's_sign": {"agree": 3, "disagree": 0}, "on_each_pair's_order": {"agree": 3, "disagree": 0}, "mean_difference": -0.51, "mean_absolute_difference_as_percent_of_the_mean_size": 8.1, "mean_absolute_difference_in_changes_between_members_as_percent_of_their_mean_size": 12.8}}}]}